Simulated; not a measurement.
{"formula": "Nb3PTe3", "space_group": "P6_3/m", "property": "plasma frequency and Fermi velocity", "method": {"name": "r²SCAN", "program": "The DFT code and BoltzTraP2 26.3.1", "known_error": "In our tests on 28 metals, its plasma frequencies missed the measured ones by 13% in the median and were mostly too high, most of all in the magnets Fe and FeSn, at 1.7 and 2.6 times the measured."}, "notes": ["BoltzTraP2 interpolated the bands from 90 irreducible k-points. The sums over the Fermi surface are at 300 K, without spin–orbit coupling. The plasma frequency is Drude's, unscreened. All electrons are taken to have one mean free path λ, which isn't calculated. Correlations that make electrons heavier are left out."], "values": {"plasma_frequency_eV": 1.84, "rms_fermi_velocity_1e5_m_per_s": 2.68, "resistivity_times_mean_free_path_1e-16_ohm_m2": 43.4, "lowest_plasma_frequency_eV": 1.43, "highest_plasma_frequency_eV": 2.45, "resistivity_times_mean_free_path_along_best_axis_1e-16_ohm_m2": 26.1, "resistivity_times_mean_free_path_along_worst_axis_1e-16_ohm_m2": 65.0}, "structure": {"cell": {"a": 10.415, "c": 3.543}, "sites": [["Nb", "6h", 0.5111, 0.137, 0.25], ["P", "2c", "1/3", "2/3", 0.25], ["Te", "6h", 0.3288, 0.2825, 0.25]], "relaxed_in": "r²SCAN", "starting_structure": "a guess, made by putting other elements into another crystal's structure, and relaxing or resizing it with learned potentials"}, "ground_state": {"method": "r²SCAN", "program": "dft", "energy_above_hull_meV_per_atom": 43, "magnetic_order": "none"}, "notes_on_the_results": {"notes": ["The plasma frequency is 1.43 eV in the ab plane and 2.45 along c, with a root mean square of 1.84. On their own k-mesh, these sums have 0.43 states per eV and atom at the Fermi level.", "The resistivity times λ is 65.0 × 10⁻¹⁶ Ω m² in the ab plane and 26.1 along c, with a harmonic mean of 43.4."]}, "run_times": {"this_property": ["r²SCAN single point with band energies, 3 runs (14 atoms, 176 k-points): from 9 s (bands at 35 k-points) to 55 s (bands at 320 k-points) on 16 vCPUs, summing to 82 s.", "BoltzTraP2, band interpolation and Boltzmann transport, 2 runs (14 atoms, 7 bands): 3 s (35 irreducible k-points) and 3 s (90 irreducible k-points) on 4 vCPUs (AMD EPYC).", "Together these used 22 vCPU-minutes."]}}